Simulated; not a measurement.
{"material": "P-4m2 InGaP₂(100) [zincblende (110)] on Fm-3m Mg₂Ge(111)", "family": "junctions of semiconductors and insulators", "design": {"substrate": "Mg2Ge", "film": "InGaP2", "fit": 1}, "method": "One abrupt interface between two stoichiometric slabs in vacuum, at 0 K, with the film strained to the substrate. Indices are on the axes of each space group's standard setting. Each crystal was relaxed beforehand in r²SCAN+rVV10 in VASP. The learned potential PET-MAD ranked its faces and endings, and with D3 chose the arrangement, and but for magnetic metals and some other magnets set the film's thinning and inner displacements and each slab's far face, which DFT holds as they are. r²SCAN+rVV10 in our DFT code (PAW, 480 eV, dipole correction) relaxed up to 6 Å on each side of the interface, and the same atoms of each slab alone, for up to three pairs of endings. The values are those of the pair with the highest work of separation less the cost of its two cuts, which is the potential's less what the bare slabs gain in DFT. Band edges are those of the unstrained bulk crystals in HSE06, plus any spin–orbit shift from r²SCAN in VASP, lined up by the atoms' potentials in each slab's middle, and followed to the interface along any field there.", "check_against_measurements": {"summary": "The valence offsets were compared with published measurements on 103 pairs, whatever face was measured, and the conduction offsets on 40, many of them derived from measured gaps. They were 0.91 and 0.93 eV off (root mean square). Half of the valence offsets were within 0.38 eV, but 19 missed by over 1 eV, and the worst by 3.9 eV. Sorted afterwards, those with a face that is said to be made neutral by a partly filled plane, or with a warning of a field, did no better than predicting no change, and those with a gap of over 6 eV were about 1.2 eV off. The work and the dipole are unchecked. About a fifth of the library was added after this comparison: most of its magnets, ordered alloys and semimetals, every crystal of over 24 atoms, and those with Pr, Nd or a noble gas.", "properties": {"valence offset": {"bar": "missed, with a mean error in a change of 0.92 eV, against a bar of 0.35 and 1.76 for predicting no change", "least_change_taken_as_resolved": "0.95 eV"}, "conduction offset": {"bar": "missed, with a mean error in a change of 0.70 eV, against a bar of 0.35 and 1.42 for predicting no change", "least_change_taken_as_resolved": "0.95 eV"}}}, "known_limit": "Our DFT code often warns that a k-mesh, which is shifted off Γ, lacks the crystal's symmetry. For 107 bulk crystals with that warning, the HSE06 gaps were within 0.1 eV of VASP's. Its effect on the slabs is untested.", "warnings": ["Under this face, InGaP₂'s ordered cell has planes with unlike shares of In and Ga, where a random alloy's are alike. So its bare levels and the values belong to this ordering and ending, and needn't be the alloy's.", "InGaP₂ is a small ordered cell, which stands for a crystal whose mixed atoms are usually disordered. Its gap and band edges may differ from a random one's by a few tenths of an eV.", "Nothing tests how far the two crystals would react in time, or whether this interface could be grown. Other faces, endings or oxygen contents can give very different values."], "substrate": {"formula": "Mg2Ge", "space_group": "Fm-3m", "lattice_lengths_A": [6.343, 6.343, 6.343], "face": "(111)", "cells_in_the_ending": 1, "outer_planes_before_relaxing": "Mg, Ge at 0.9 Å, Mg at 1.8 Å", "on_the_relaxed_bare_face": "each element's outermost atom lies at a depth of 0.0 Å for Mg and 0.7 Å for Ge", "hse06_gap_eV": 0.42, "r2scan_rvv10_gap_without_spin_orbit_coupling_eV": 0.39, "spin_orbit_coupling_included": true, "bare_ionisation_energy_eV": 3.28, "bare_electron_affinity_eV": 2.86}, "film": {"formula": "InGaP2", "space_group": "P-4m2", "lattice_lengths_A": [3.985, 3.985, 5.709], "face": "(100)", "cells_in_the_ending": 1, "outer_planes_before_relaxing": "InP, GaP at 2.0 Å", "on_the_relaxed_bare_face": "each element's outermost atom lies at a depth of 0.0 Å for P, 0.6 Å for In and 2.1 Å for Ga", "note": "The lattice lengths are the unstrained crystal's, and the bare levels the strained film's.", "hse06_gap_eV": 1.78, "r2scan_rvv10_gap_without_spin_orbit_coupling_eV": 1.39, "spin_orbit_coupling_included": true, "bare_ionisation_energy_eV": 5.35, "bare_electron_affinity_eV": 3.57}, "fit": "4 cells of InGaP₂(100) on 5 of Mg₂Ge(111), with [010] along [1-21], in 87.1 Å² and 201 atoms; the film is strained by −1.8% and −2.5% in the plane and +1.5% along its normal", "values": {"valence_offset_eV": -0.58, "conduction_offset_eV": 0.78, "work_of_separation_J_per_m2": 0.92, "shortest_distance_across_A": 2.46, "interface_dipole_eV": 1.49, "alignment": "straddling (type I), with the lower conduction edge in Mg₂Ge and the higher valence edge in Mg₂Ge"}, "standard_errors": {}, "definitions": {"valence_offset_eV": "The film's valence edge less the substrate's.", "conduction_offset_eV": "The film's conduction edge less the substrate's.", "work_of_separation_J_per_m2": "The energy to part the interface into two relaxed slabs, with the film still strained.", "shortest_distance_across_A": "The shortest distance between an atom of the substrate and one of the film.", "interface_dipole_eV": "How far joining raises the film's levels against the substrate's, from where a common vacuum level puts them."}, "search": ["the learned potential PET-MAD, with D3's dispersion, relaxed 32 placings of 2 pairs of endings, and has a work of separation of 0.96 J/m² for this one", "Mg₂Ge ends, before relaxing and in one cell of its face, in Mg, Ge at 0.9 Å, Mg at 1.8 Å", "InGaP₂ ends, before relaxing and in one cell of its face, in InP, GaP at 2.0 Å", "InGaP₂'s indices are on its ordered cell's axes, and its (100) is the (110) face of its parent zincblende"], "other_endings": ["in the same DFT with InGaP₂ ending in GaP, InP at 2.0 Å, which ranks 0.24 J/m² behind: valence offset −0.97 eV, conduction offset +0.39 eV, dipole +1.46 eV and work of separation 0.68 J/m², with a bare ionisation energy of 5.70 eV for InGaP₂ and P–Mg nearest across (its joined cell's furthest atom, of Ga, moved 0.54 Å)"], "bonding": "shortest distance across 2.46 Å (P–Mg, the film's atom first); contacts within 1.17 times their covalent radii and 0.7 Å of both atoms' shortest: P–Mg 4.6 per nm² at 2.46–2.76 Å, In–Ge 3.4 per nm² at 2.85–3.00 Å, In–Mg 4.6 per nm² at 3.03–3.25 Å", "structure": {"cell_A": [[0.0, 7.768, 0.0], [-11.212, -3.884, 0.0], [0.0, 0.0, 61.44]], "symbols": "Mg Ge Mg Mg Ge Mg Mg Ge Mg Mg Ge Mg Mg Ge Mg Mg Ge Mg Mg Ge Mg Mg Ge Mg Mg Ge Mg Mg Ge Mg Mg Ge Mg Mg Ge Mg Mg Ge Mg Mg Ge Mg Mg Ge Mg Mg Ge Mg Mg Ge Mg Mg Ge Mg Mg Ge Mg Mg Ge Mg Mg Ge Mg Mg Ge Mg Mg Ge Mg Mg Ge Mg Mg Ge Mg Mg Ge Mg Mg Ge Mg Mg Ge Mg Mg Ge Mg Mg Ge Mg Mg Ge Mg Mg Ge Mg Mg Ge Mg Mg Ge Mg Mg Ge Mg Ga P In P Ga P In P Ga P In P Ga P In P Ga P In P Ga P In P Ga P In P Ga P In P Ga P In P Ga P In P Ga P In P Ga P In P Ga P In P Ga P In P Ga P In P Ga P In P Ga P In P Ga P In P Ga P In P Ga P In P Ga P In P Ga P In P Ga P In P Ga P In P", "substrate_atoms": 105, "positions_from_the_learned_potential_A": [[-8.97, 2.59, 6.51], [-8.97, -0.0, 7.22], [-6.73, 1.3, 8.21], [-8.97, -0.0, 10.01], [-6.73, 1.29, 10.95], [-8.97, 2.59, 11.85], [-6.73, 1.29, 13.68], [-8.97, 2.59, 14.6], [-8.97, 0.0, 15.52], [-8.97, 2.59, 17.35], [-8.97, 0.0, 18.26], [-6.73, 1.29, 19.18], [-8.97, 0.0, 21.01], [-6.73, 1.29, 21.92], [-8.97, 2.59, 22.84], [-6.73, 1.29, 24.67], [-8.96, 2.59, 25.6], [-8.93, 0.01, 26.53], [-8.95, 2.59, 28.39], [-8.84, 0.06, 29.32], [-6.21, 1.29, 30.46], [-4.49, 2.59, 6.51], [-4.49, -0.0, 7.22], [-2.24, 1.3, 8.21], [-4.48, -0.0, 10.01], [-2.24, 1.29, 10.95], [-4.48, 2.59, 11.85], [-2.24, 1.29, 13.68], [-4.48, 2.59, 14.6], [-4.48, 0.0, 15.52], [-4.48, 2.59, 17.35], [-4.48, 0.0, 18.26], [-2.24, 1.29, 19.18], [-4.48, 0.0, 21.01], [-2.24, 1.29, 21.92], [-4.48, 2.59, 22.84], [-2.24, 1.29, 24.67], [-4.5, 2.62, 25.6], [-4.48, -0.01, 26.42], [-4.51, 2.6, 28.35], [-4.44, -0.01, 29.01], [-2.31, 1.24, 30.02], [-6.73, -1.29, 6.51], [-6.73, 3.88, 7.22], [-4.48, 5.18, 8.21], [-6.73, 3.88, 10.01], [-4.48, 5.18, 10.95], [-6.73, -1.29, 11.85], [-4.48, 5.18, 13.68], [-6.73, -1.29, 14.6], [-6.73, 3.88, 15.52], [-6.73, -1.29, 17.35], [-6.73, 3.88, 18.26], [-4.48, 5.18, 19.18], [-6.73, 3.88, 21.01], [-4.48, 5.18, 21.92], [-6.73, -1.29, 22.84], [-4.48, 5.18, 24.67], [-6.74, -1.32, 25.57], [-6.77, 3.89, 26.54], [-6.71, -1.22, 28.34], [-6.79, 3.87, 29.5], [-4.59, 5.34, 30.13], [-0.0, 2.59, 6.51], [-0.0, -0.0, 7.22], [-8.97, -2.59, 8.21], [-11.21, 3.88, 10.01], [-8.97, -2.59, 10.95], [-0.0, 2.59, 11.85], [-8.97, -2.59, 13.68], [-11.21, -1.29, 14.6], [0.0, 0.0, 15.52], [-11.21, -1.29, 17.35], [0.0, 0.0, 18.26], [-8.97, -2.59, 19.18], [0.0, 0.0, 21.01], [-8.97, -2.59, 21.92], [-11.21, -1.29, 22.84], [-8.97, -2.59, 24.67], [-11.21, -1.27, 25.6], [-0.01, 0.01, 26.51], [-0.02, 2.64, 28.37], [-0.07, 0.01, 29.18], [-9.19, -2.51, 30.04], [-2.24, 6.47, 6.51], [-2.24, 3.88, 7.22], [-11.21, 1.3, 8.21], [-2.24, 3.88, 10.01], [-11.21, 1.29, 10.95], [-2.24, 6.47, 11.85], [-0.0, 5.18, 13.68], [-2.24, 6.47, 14.6], [-2.24, 3.88, 15.52], [-2.24, 6.47, 17.35], [-2.24, 3.88, 18.26], [-0.0, 5.18, 19.18], [-2.24, 3.88, 21.01], [0.0, 5.18, 21.92], [-2.24, 6.47, 22.84], [0.0, 5.18, 24.67], [-2.24, 6.45, 25.54], [-2.23, 3.88, 26.48], [-2.22, 6.46, 28.3], [-2.21, 3.91, 29.4], [-11.1, 1.43, 30.31], [-5.67, 5.54, 54.21], [-6.73, -0.29, 54.93], [-8.09, -0.29, 52.75], [-4.05, 5.54, 52.55], [-5.33, 5.54, 50.55], [-6.65, -0.29, 50.63], [-8.11, -0.29, 48.57], [-4.06, 5.54, 48.57], [-5.31, 5.53, 46.55], [-6.62, -0.3, 46.55], [-8.11, -0.29, 44.53], [-4.06, 5.54, 44.53], [-5.31, 5.53, 42.51], [-6.62, -0.3, 42.51], [-8.11, -0.29, 40.49], [-4.06, 5.54, 40.48], [-5.31, 5.53, 38.46], [-6.62, -0.3, 38.46], [-8.05, -0.28, 36.39], [-4.07, 5.52, 36.47], [-5.36, 5.53, 34.5], [-6.62, -0.26, 34.29], [-8.3, -0.24, 32.3], [-4.09, 5.48, 32.55], [-0.07, 5.54, 54.21], [-1.13, -0.29, 54.93], [-2.48, -0.29, 52.75], [-9.66, 1.65, 52.55], [-10.94, 1.65, 50.55], [-1.05, -0.29, 50.63], [-2.5, -0.29, 48.57], [-9.67, 1.66, 48.57], [-10.92, 1.64, 46.55], [-1.01, -0.3, 46.55], [-2.5, -0.29, 44.53], [-9.67, 1.66, 44.53], [-10.92, 1.64, 42.51], [-1.01, -0.3, 42.51], [-2.5, -0.29, 40.49], [-9.67, 1.66, 40.48], [-10.92, 1.64, 38.46], [-1.01, -0.3, 38.46], [-2.52, -0.29, 36.49], [-9.66, 1.63, 36.48], [-10.89, 1.65, 34.49], [-0.97, -0.27, 34.5], [-2.71, -0.29, 32.76], [-9.79, 1.73, 32.47], [-5.67, 1.65, 54.21], [-6.73, 3.59, 54.93], [-8.09, 3.6, 52.75], [-4.05, 1.65, 52.55], [-5.33, 1.65, 50.55], [-6.65, 3.6, 50.63], [-8.11, 3.6, 48.57], [-4.06, 1.66, 48.57], [-5.31, 1.64, 46.55], [-6.62, 3.58, 46.55], [-8.11, 3.6, 44.53], [-4.06, 1.66, 44.53], [-5.31, 1.64, 42.51], [-6.62, 3.58, 42.51], [-8.11, 3.6, 40.49], [-4.06, 1.66, 40.48], [-5.31, 1.64, 38.46], [-6.62, 3.58, 38.46], [-8.09, 3.57, 36.42], [-4.05, 1.66, 36.47], [-5.25, 1.65, 34.45], [-6.6, 3.55, 34.38], [-8.04, 3.56, 32.32], [-4.17, 1.68, 32.31], [-0.07, 1.65, 54.21], [-1.13, 3.59, 54.93], [-2.48, 3.6, 52.75], [-9.66, -2.23, 52.55], [-10.94, -2.23, 50.55], [-1.05, 3.6, 50.63], [-2.5, 3.6, 48.57], [-9.67, -2.23, 48.57], [-10.92, -2.24, 46.55], [-1.01, 3.58, 46.55], [-2.5, 3.6, 44.53], [-9.67, -2.23, 44.53], [-10.92, -2.24, 42.51], [-1.01, 3.58, 42.51], [-2.5, 3.6, 40.49], [-9.67, -2.23, 40.48], [-10.92, -2.24, 38.46], [-1.01, 3.58, 38.46], [-2.46, 3.59, 36.39], [-9.63, -2.22, 36.48], [-10.85, -2.22, 34.48], [-0.99, 3.57, 34.33], [-2.49, 3.6, 32.25], [-9.67, -2.29, 32.47]], "relaxed_positions_A": [[-8.97, 2.59, 6.51], [-8.97, -0.0, 7.22], [-6.73, 1.3, 8.21], [-8.97, -0.0, 10.01], [-6.73, 1.29, 10.95], [-8.97, 2.59, 11.85], [-6.73, 1.29, 13.68], [-8.97, 2.59, 14.6], [-8.97, 0.0, 15.52], [-8.97, 2.59, 17.35], [-8.97, 0.0, 18.26], [-6.73, 1.29, 19.18], [-8.97, 0.0, 21.01], [-6.73, 1.29, 21.92], [-8.97, 2.59, 22.84], [-6.73, 1.29, 24.67], [-8.97, 2.58, 25.61], [-8.91, 0.0, 26.53], [-8.94, 2.58, 28.42], [-8.84, 0.05, 29.34], [-6.18, 1.3, 30.48], [-4.49, 2.59, 6.51], [-4.49, -0.0, 7.22], [-2.24, 1.3, 8.21], [-4.48, -0.0, 10.01], [-2.24, 1.29, 10.95], [-4.48, 2.59, 11.85], [-2.24, 1.29, 13.68], [-4.48, 2.59, 14.6], [-4.48, 0.0, 15.52], [-4.48, 2.59, 17.35], [-4.48, 0.0, 18.26], [-2.24, 1.29, 19.18], [-4.48, 0.0, 21.01], [-2.24, 1.29, 21.92], [-4.48, 2.59, 22.84], [-2.24, 1.29, 24.67], [-4.5, 2.62, 25.61], [-4.48, -0.02, 26.43], [-4.51, 2.6, 28.36], [-4.44, -0.02, 29.03], [-2.31, 1.25, 30.01], [-6.73, -1.29, 6.51], [-6.73, 3.88, 7.22], [-4.48, 5.18, 8.21], [-6.73, 3.88, 10.01], [-4.48, 5.18, 10.95], [-6.73, -1.29, 11.85], [-4.48, 5.18, 13.68], [-6.73, -1.29, 14.6], [-6.73, 3.88, 15.52], [-6.73, -1.29, 17.35], [-6.73, 3.88, 18.26], [-4.48, 5.18, 19.18], [-6.73, 3.88, 21.01], [-4.48, 5.18, 21.92], [-6.73, -1.29, 22.84], [-4.48, 5.18, 24.67], [-6.73, -1.33, 25.58], [-6.77, 3.88, 26.54], [-6.71, -1.21, 28.36], [-6.8, 3.87, 29.52], [-4.59, 5.33, 30.14], [-0.0, 2.59, 6.51], [-0.0, -0.0, 7.22], [-8.97, -2.59, 8.21], [-11.21, 3.88, 10.01], [-8.97, -2.59, 10.95], [0.0, 2.59, 11.85], [-8.97, -2.59, 13.68], [-11.21, -1.29, 14.6], [0.0, 0.0, 15.52], [-11.21, -1.29, 17.35], [0.0, 0.0, 18.26], [-8.97, -2.59, 19.18], [0.0, 0.0, 21.01], [-8.97, -2.59, 21.92], [-11.21, -1.29, 22.84], [-8.97, -2.59, 24.67], [-11.19, -1.27, 25.62], [-0.02, -0.0, 26.51], [-0.03, 2.63, 28.39], [-0.08, -0.0, 29.19], [-9.19, -2.52, 30.03], [-2.24, 6.47, 6.51], [-2.24, 3.88, 7.22], [-11.21, 1.3, 8.21], [-2.24, 3.88, 10.01], [-11.21, 1.29, 10.95], [-2.24, 6.47, 11.85], [0.0, 5.18, 13.68], [-2.24, 6.47, 14.6], [-2.24, 3.88, 15.52], [-2.24, 6.47, 17.35], [-2.24, 3.88, 18.26], [0.0, 5.18, 19.18], [-2.24, 3.88, 21.01], [0.0, 5.18, 21.92], [-2.24, 6.47, 22.84], [0.0, 5.18, 24.67], [-2.24, 6.44, 25.55], [-2.23, 3.88, 26.49], [-2.22, 6.46, 28.31], [-2.21, 3.92, 29.41], [-11.1, 1.41, 30.31], [-5.68, 5.55, 54.22], [-6.74, -0.28, 54.93], [-8.1, -0.28, 52.75], [-4.06, 5.55, 52.56], [-5.34, 5.55, 50.56], [-6.66, -0.28, 50.64], [-8.11, -0.28, 48.58], [-4.07, 5.55, 48.58], [-5.32, 5.54, 46.56], [-6.63, -0.29, 46.56], [-8.11, -0.28, 44.54], [-4.07, 5.55, 44.54], [-5.32, 5.54, 42.51], [-6.63, -0.29, 42.52], [-8.11, -0.28, 40.49], [-4.07, 5.55, 40.49], [-5.32, 5.54, 38.47], [-6.63, -0.29, 38.47], [-8.06, -0.27, 36.38], [-4.07, 5.53, 36.48], [-5.36, 5.54, 34.5], [-6.63, -0.25, 34.28], [-8.33, -0.24, 32.29], [-4.1, 5.48, 32.55], [-0.07, 5.55, 54.22], [-1.13, -0.28, 54.93], [-2.49, -0.28, 52.75], [-9.66, 1.67, 52.56], [-10.94, 1.67, 50.56], [-1.05, -0.28, 50.64], [-2.51, -0.28, 48.58], [-9.68, 1.67, 48.58], [-10.92, 1.66, 46.56], [-1.02, -0.29, 46.56], [-2.51, -0.28, 44.54], [-9.68, 1.67, 44.54], [-10.92, 1.66, 42.51], [-1.02, -0.29, 42.52], [-2.51, -0.28, 40.49], [-9.68, 1.67, 40.49], [-10.92, 1.66, 38.47], [-1.02, -0.29, 38.47], [-2.52, -0.29, 36.48], [-9.66, 1.64, 36.49], [-10.89, 1.66, 34.49], [-0.98, -0.26, 34.48], [-2.73, -0.28, 32.74], [-9.78, 1.77, 32.46], [-5.68, 1.66, 54.22], [-6.74, 3.61, 54.93], [-8.1, 3.61, 52.75], [-4.06, 1.67, 52.56], [-5.34, 1.67, 50.56], [-6.66, 3.61, 50.64], [-8.11, 3.61, 48.58], [-4.07, 1.67, 48.58], [-5.32, 1.66, 46.56], [-6.63, 3.6, 46.56], [-8.11, 3.61, 44.54], [-4.07, 1.67, 44.54], [-5.32, 1.66, 42.51], [-6.63, 3.6, 42.52], [-8.11, 3.61, 40.49], [-4.07, 1.67, 40.49], [-5.32, 1.66, 38.47], [-6.63, 3.6, 38.47], [-8.1, 3.58, 36.41], [-4.05, 1.67, 36.48], [-5.24, 1.66, 34.46], [-6.61, 3.56, 34.37], [-8.0, 3.58, 32.26], [-4.18, 1.7, 32.33], [-0.07, 1.66, 54.22], [-1.13, 3.61, 54.93], [-2.49, 3.61, 52.75], [-9.66, -2.22, 52.56], [-10.94, -2.22, 50.56], [-1.05, 3.61, 50.64], [-2.51, 3.61, 48.58], [-9.68, -2.22, 48.58], [-10.92, -2.23, 46.56], [-1.02, 3.6, 46.56], [-2.51, 3.61, 44.54], [-9.68, -2.22, 44.54], [-10.92, -2.23, 42.51], [-1.02, 3.6, 42.52], [-2.51, 3.61, 40.49], [-9.68, -2.22, 40.49], [-10.92, -2.23, 38.47], [-1.02, 3.6, 38.47], [-2.46, 3.6, 36.38], [-9.63, -2.22, 36.49], [-10.84, -2.22, 34.48], [-0.98, 3.58, 34.32], [-2.48, 3.61, 32.24], [-9.68, -2.29, 32.47]], "largest_force_eV_per_A": 0.025}, "run_times": ["structure search with the learned potential PET-MAD and D3 (201 atoms): 263 s on 16 vCPUs (Intel Xeon).", "r²SCAN+rVV10 potentials and edges of a bulk crystal in our DFT code, 2 runs (3 to 4 atoms): 4 to 5 s each on 16 vCPUs (AMD EPYC).", "HSE06 band edges of a bulk crystal in our DFT code, 2 runs (3 to 4 atoms): 8 to 9 s each on 16 vCPUs (AMD EPYC).", "r²SCAN+rVV10 relaxation of a slab in our DFT code, 5 runs (96 to 201 atoms): 80 to 672 s each on 16 vCPUs (Intel Xeon).", "r²SCAN+rVV10 single point of a slab in our DFT code, 5 runs (96 to 201 atoms): 51 to 373 s each on 16 vCPUs (AMD EPYC, Intel Xeon)."]}